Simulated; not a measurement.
{"material": "F-43m InAs(100) on I-42m Cu₂CdSnTe₄(001)", "family": "junctions of semiconductors and insulators", "design": {"substrate": "Cu2CdSnTe4", "film": "InAs", "fit": 1}, "method": "One abrupt interface between two stoichiometric slabs in vacuum, at 0 K, with the film strained to the substrate. Indices are on the axes of each space group's standard setting. Each crystal was relaxed beforehand in r²SCAN+rVV10 in VASP. The learned potential PET-MAD ranked its faces and endings, and with D3 chose the arrangement, and but for magnetic metals and some other magnets set the film's thinning and inner displacements and each slab's far face, which DFT holds as they are. r²SCAN+rVV10 in our DFT code (PAW, 480 eV, dipole correction) relaxed up to 6 Å on each side of the interface, and the same atoms of each slab alone, for up to three pairs of endings. The values are those of the pair with the highest work of separation less the cost of its two cuts, which is the potential's less what the bare slabs gain in DFT. Band edges are those of the unstrained bulk crystals in HSE06, plus any spin–orbit shift from r²SCAN in VASP, lined up by the atoms' potentials in each slab's middle, and followed to the interface along any field there.", "check_against_measurements": {"summary": "The valence offsets were compared with published measurements on 103 pairs, whatever face was measured, and the conduction offsets on 40, many of them derived from measured gaps. They were 0.91 and 0.93 eV off (root mean square). Half of the valence offsets were within 0.38 eV, but 19 missed by over 1 eV, and the worst by 3.9 eV. Sorted afterwards, those with a face that is said to be made neutral by a partly filled plane, or with a warning of a field, did no better than predicting no change, and those with a gap of over 6 eV were about 1.2 eV off. The work and the dipole are unchecked. About a fifth of the library was added after this comparison: most of its magnets, ordered alloys and semimetals, every crystal of over 24 atoms, and those with Pr, Nd or a noble gas.", "properties": {"valence offset": {"bar": "missed, with a mean error in a change of 0.92 eV, against a bar of 0.35 and 1.76 for predicting no change", "least_change_taken_as_resolved": "0.95 eV"}, "conduction offset": {"bar": "missed, with a mean error in a change of 0.70 eV, against a bar of 0.35 and 1.42 for predicting no change", "least_change_taken_as_resolved": "0.95 eV"}}}, "warnings": ["Spin–orbit coupling may close or invert Cu₂CdSnTe₄'s gap, which these edges don't allow for, so they may be out by a few tenths of an eV.", "Nothing tests how far the two crystals would react in time, or whether this interface could be grown. Other faces, endings or oxygen contents can give very different values."], "caution": "Some of these results are doubtful; see the notes after them.", "substrate": {"formula": "Cu2CdSnTe4", "space_group": "I-42m", "lattice_lengths_A": [6.214, 6.214, 12.35], "face": "(001)", "cells_in_the_ending": 1, "outer_planes_before_relaxing": "Cu, Te₂ at 1.3 Å (the cut goes through a plane of Cu₂, and leaves it partly filled, with Cu)", "on_the_relaxed_bare_face": "each element's outermost atom lies at a depth of 0.0 Å for Te, 0.0 Å for Cu, 1.7 Å for Cd and 1.8 Å for Sn", "hse06_gap_eV": 0.51, "r2scan_rvv10_gap_without_spin_orbit_coupling_eV": 0.17, "spin_orbit_coupling_included": true, "bare_ionisation_energy_eV": 4.87, "bare_electron_affinity_eV": 4.36}, "film": {"formula": "InAs", "space_group": "F-43m", "lattice_lengths_A": [6.088, 6.088, 6.088], "face": "(100)", "cells_in_the_ending": 2, "outer_planes_before_relaxing": "In, As₂ at 1.5 Å", "on_the_relaxed_bare_face": "each element's outermost atom lies at a depth of 0.0 Å for In and 0.1 Å for As", "note": "The lattice lengths are the unstrained crystal's, and the bare levels the strained film's.", "hse06_gap_eV": 0.29, "r2scan_rvv10_gap_without_spin_orbit_coupling_eV": 0.12, "spin_orbit_coupling_included": true, "bare_ionisation_energy_eV": 4.89, "bare_electron_affinity_eV": 4.6}, "fit": "2 cells of InAs(100) on 1 of Cu₂CdSnTe₄(001), with [001] along [100], in 38.6 Å² and 64 atoms; the film is strained by +2.1% and +2.1% in the plane and −2.5% along its normal", "values": {"valence_offset_eV": 0.37, "conduction_offset_eV": 0.15, "work_of_separation_J_per_m2": 1.04, "shortest_distance_across_A": 2.37, "interface_dipole_eV": 0.39, "alignment": "staggered (type II), with the lower conduction edge in Cu₂CdSnTe₄ and the higher valence edge in InAs"}, "standard_errors": {"valence_offset_eV": 0.2, "conduction_offset_eV": 0.2, "interface_dipole_eV": 0.2}, "definitions": {"valence_offset_eV": "The film's valence edge less the substrate's.", "conduction_offset_eV": "The film's conduction edge less the substrate's.", "work_of_separation_J_per_m2": "The energy to part the interface into two relaxed slabs, with the film still strained.", "shortest_distance_across_A": "The shortest distance between an atom of the substrate and one of the film.", "interface_dipole_eV": "How far joining raises the film's levels against the substrate's, from where a common vacuum level puts them.", "standard_errors": "Rough allowances for tied endings, a field in a slab, charge in r²SCAN's bands or a semimetal's gap on the k-mesh. They aren't statistical, and leave out the method's own error."}, "search": ["the learned potential PET-MAD, with D3's dispersion, relaxed 32 placings of 2 pairs of endings, and has a work of separation of 1.06 J/m² for this one", "Cu₂CdSnTe₄ ends, before relaxing and in one cell of its face, in Cu, Te₂ at 1.3 Å (the cut goes through a plane of Cu₂, and leaves it partly filled, with Cu)", "InAs(100) is made neutral by a partly filled outer plane, and ends, before relaxing and in 2 cells of its face, in In, As₂ at 1.5 Å"], "other_endings": ["in the same DFT with InAs ending in As, In₂ at 1.5 Å, which ranks 0.79 J/m² behind: valence offset −0.77 eV, conduction offset −0.99 eV, dipole +0.23 eV and work of separation 0.59 J/m², with a bare ionisation energy of 5.87 eV for InAs and As–Cu nearest across (its joined cell's furthest atom, of Cu, moved 1.02 Å; less sure, for charge in r²SCAN's own bands and a rearranged bare slab)"], "bonding": "shortest distance across 2.37 Å (As–Cu, the film's atom first); contacts within 1.17 times their covalent radii and 0.7 Å of both atoms' shortest: As–Cu 5.2 per nm² at 2.37 Å, In–Te 5.2 per nm² at 2.94 Å", "structure": {"cell_A": [[6.214, 0.0, 0.0], [0.0, 6.214, 0.0], [0.0, 0.0, 60.48]], "symbols": "Cu Te Te Cd Sn Te Te Cu Cu Te Te Cd Sn Te Te Cu Cu Te Te Cd Sn Te Te Cu Cu Te Te Cd Sn Te Te Cu In As As In In As As In In As As In In As As In In As As In In As As In In As As In In As As In", "substrate_atoms": 32, "positions_from_the_learned_potential_A": [[3.11, 0.03, 7.36], [4.88, 1.68, 7.35], [1.37, 4.56, 7.35], [3.1, 3.1, 9.06], [6.21, 6.21, 9.13], [1.55, 1.54, 10.87], [4.66, 4.67, 10.87], [0.0, 3.11, 12.2], [3.11, 0.0, 12.2], [1.57, 4.65, 13.53], [4.65, 1.57, 13.53], [0.0, 0.0, 15.28], [3.11, 3.11, 15.28], [4.65, 4.65, 17.04], [1.57, 1.57, 17.04], [3.11, 0.0, 18.37], [0.0, 3.11, 18.37], [4.67, 1.54, 19.71], [1.54, 4.67, 19.71], [3.11, 3.11, 21.46], [0.0, 0.0, 21.46], [1.54, 1.54, 23.21], [4.67, 4.67, 23.21], [0.0, 3.11, 24.55], [3.11, 0.0, 24.55], [1.58, 4.63, 25.89], [4.63, 1.58, 25.88], [6.21, 6.21, 27.58], [3.1, 3.1, 27.66], [4.75, 4.58, 29.36], [1.44, 1.62, 29.37], [6.21, 3.1, 30.91], [6.21, 3.09, 53.13], [1.75, 1.33, 53.03], [4.44, 4.85, 53.03], [6.2, 6.2, 51.47], [3.09, 3.1, 51.47], [1.54, 4.65, 49.97], [4.65, 1.55, 49.97], [6.2, 3.1, 48.5], [3.1, 6.2, 48.5], [1.54, 1.54, 47.01], [4.65, 4.65, 47.01], [6.2, 6.2, 45.53], [3.1, 3.1, 45.53], [1.54, 4.65, 44.04], [4.65, 1.54, 44.04], [6.2, 3.1, 42.56], [3.1, 6.2, 42.56], [1.54, 1.54, 41.08], [4.65, 4.65, 41.08], [6.2, 6.2, 39.59], [3.1, 3.1, 39.59], [1.54, 4.65, 38.11], [4.65, 1.54, 38.11], [6.2, 3.1, 36.62], [3.1, 6.2, 36.62], [1.56, 1.55, 35.15], [4.64, 4.65, 35.15], [6.2, 6.21, 33.7], [3.1, 3.1, 33.65], [1.39, 4.54, 32.18], [4.8, 1.67, 32.18], [3.1, 6.21, 31.17]], "relaxed_positions_A": [[3.11, 0.03, 7.36], [4.88, 1.68, 7.35], [1.37, 4.56, 7.35], [3.1, 3.1, 9.06], [6.21, 6.21, 9.13], [1.55, 1.54, 10.87], [4.66, 4.67, 10.87], [0.0, 3.11, 12.2], [3.11, 0.0, 12.2], [1.57, 4.65, 13.53], [4.65, 1.57, 13.53], [0.0, 0.0, 15.28], [3.11, 3.11, 15.28], [4.65, 4.65, 17.04], [1.57, 1.57, 17.04], [3.11, 0.0, 18.37], [0.0, 3.11, 18.37], [4.67, 1.54, 19.71], [1.54, 4.67, 19.71], [3.11, 3.11, 21.46], [0.0, 0.0, 21.46], [1.54, 1.54, 23.21], [4.67, 4.67, 23.21], [0.0, 3.11, 24.55], [3.11, 0.0, 24.55], [1.57, 4.64, 25.87], [4.64, 1.57, 25.87], [6.21, 6.21, 27.59], [3.1, 3.1, 27.65], [4.75, 4.58, 29.36], [1.45, 1.63, 29.36], [6.2, 3.1, 30.92], [6.21, 3.09, 53.16], [1.76, 1.33, 53.06], [4.44, 4.86, 53.07], [6.2, 6.2, 51.5], [3.09, 3.1, 51.5], [1.54, 4.65, 50.0], [4.66, 1.55, 50.0], [6.21, 3.1, 48.53], [3.1, 6.21, 48.53], [1.55, 1.55, 47.04], [4.65, 4.66, 47.04], [6.21, 6.21, 45.56], [3.1, 3.1, 45.56], [1.55, 4.66, 44.08], [4.65, 1.55, 44.08], [6.21, 3.1, 42.59], [3.1, 6.21, 42.59], [1.55, 1.55, 41.11], [4.65, 4.66, 41.11], [6.21, 6.21, 39.62], [3.1, 3.1, 39.62], [1.55, 4.66, 38.14], [4.65, 1.55, 38.14], [6.21, 3.1, 36.66], [3.1, 6.21, 36.66], [1.56, 1.55, 35.18], [4.64, 4.65, 35.18], [6.2, 6.21, 33.72], [3.1, 3.1, 33.67], [1.39, 4.54, 32.19], [4.81, 1.66, 32.19], [3.1, 6.21, 31.17]], "largest_force_eV_per_A": 0.012}, "notes_on_the_results": {"known_limit": "Our DFT code often warns that a k-mesh, which is shifted off Γ, lacks the crystal's symmetry. For 107 bulk crystals with that warning, the HSE06 gaps were within 0.1 eV of VASP's. Its effect on the slabs is untested. ", "warnings": ["Cu₂CdSnTe₄'s bare levels, and so the dipole, are those of its partly filled plane, and may be far from a real surface's. So may the line-up, where the crystals hardly bond.", "InAs's bare levels, and so the dipole, are those of its partly filled plane, and may be far from a real surface's. So may the line-up, where the crystals hardly bond.", "r²SCAN all but closes InAs's gap, so its edges are less sure.", "In r²SCAN's narrower gaps the two crystals' bands overlap, so charge that passes between them may make the offsets too small.", "Alone, the slab of Cu₂CdSnTe₄ has rearranged, moving an atom of Cu by 1.3 Å. Its bare levels are that slab's, and the work is measured against it.", "Alone, the slab of InAs has rearranged, moving an atom of In by 1.2 Å. Its bare levels are that slab's, and the work is measured against it."]}, "run_times": ["structure search with the learned potential PET-MAD and D3 (64 atoms): 220 s on 16 vCPUs (AMD EPYC).", "r²SCAN+rVV10 potentials and edges of a bulk crystal in our DFT code, 2 runs (2 to 8 atoms): 4 to 8 s each on 16 vCPUs (AMD EPYC).", "HSE06 band edges of a bulk crystal in our DFT code, 2 runs (2 to 8 atoms): 6 to 22 s each on 16 vCPUs (AMD EPYC, Intel Xeon).", "r²SCAN+rVV10 relaxation of a slab in our DFT code, 5 runs (32 to 64 atoms): 50 to 586 s each on 16 vCPUs (AMD EPYC).", "r²SCAN+rVV10 single point of a slab in our DFT code, 5 runs (32 to 64 atoms): 19 to 115 s each on 16 vCPUs (AMD EPYC, Intel Xeon)."]}